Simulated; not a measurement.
{"series": "Adsorption of WOCl4 on Ru(0001)", "what_changes": "how the surface is ended", "about": "These values are gathered from the members' own records, and the series may have further members that aren't given here. A pair of members is compared in the methods that have both. The methods disagree on it if two put it in opposite orders, each by more than any stated margin, and it's otherwise too close to tell if one is within that margin. Signs are counted likewise. A percentage is null where the mean size is within the margin. Agreement between methods doesn't show that they're right.", "quantities": [{"quantity": "adsorption energy, in eV", "methods_and_checks": ["Plane-wave PAW DFT, with one adsorbate in a periodic slab's cell. A learned potential proposed the poses, r²SCAN+rVV10 relaxed the best, and the other functionals took its lowest structure, which they relaxed again on metals and left as it was elsewhere, so another form may be lower in them. Each value is for the lowest structure found in which the adsorbate stays whole, counted from the clean slab and the free adsorbate, and is negative for binding. A member that reacted in every start, or in effect in its lowest structure, is missing. Reactions weren't searched for and no barrier was calculated, so a member with no remark on a lower product may be only metastable too. Members can also differ in their cell, as each one's coverage shows, and unlike surfaces in their slab's thickness and in how fully they're ended."], "members": [{"member": "Ru(0001), with a full layer of H in fcc hollows", "note": "1.0 per nm²; no bond to the surface; its class is unchecked against measurements", "r²SCAN+rVV10": -0.72, "rev-vdW-DF2": -0.6, "vdW-DF2": -0.6}, {"member": "Ru(0001), with a quarter layer of O in hcp hollows (2×2)", "note": "1.0 per nm²; W bonded to the surface's O at 2.02 Å; the search also met a lower product of a reaction, at -3.60 eV in r²SCAN+rVV10; its class is unchecked against measurements", "r²SCAN+rVV10": -3.07, "rev-vdW-DF2": -2.61, "vdW-DF2": -1.69}], "agreement": {"margin": 0.05, "all methods": {"on_each_member's_sign": {"agree": 2, "disagree": 0}, "on_each_pair's_order": {"agree": 1, "disagree": 0}}, "rev-vdW-DF2 against r²SCAN+rVV10": {"on_each_member's_sign": {"agree": 2, "disagree": 0}, "on_each_pair's_order": {"agree": 1, "disagree": 0}, "mean_difference": 0.29, "mean_absolute_difference_as_percent_of_the_mean_size": 15.3, "mean_absolute_difference_in_changes_between_members_as_percent_of_their_mean_size": 14.5}, "vdW-DF2 against r²SCAN+rVV10": {"on_each_member's_sign": {"agree": 2, "disagree": 0}, "on_each_pair's_order": {"agree": 1, "disagree": 0}, "mean_difference": 0.75, "mean_absolute_difference_as_percent_of_the_mean_size": 39.6, "mean_absolute_difference_in_changes_between_members_as_percent_of_their_mean_size": 53.6}}}]}